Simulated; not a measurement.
{"reaction": "MoOCl2F2 + HF → MoOClF3 + HCl", "what": "Protolysis in the gas: the F of HF takes the place of Cl on Mo, and that leaves with its H.", "about": "One reaction of two uncharged molecules in the gas. The first is a precursor for atomic layer or chemical vapour deposition, a fragment of one or the product of its earlier exchanges, and the other a co-reactant, etchant, by-product or radical that it may meet. Such reactions run where doses overlap, and are only analogues of those on a surface. The reaction was listed by rule, so the same pair may react faster in another way, and its molecules may never have been made. Each is taken as a monomer, though some, such as BH3 and many of Al's, dimerise. Formulas show which atoms are joined, and no multiple bonds.", "method": {"program": "PySCF 2.15.1, in Gaussian basis sets with density fitting. Elements beyond Kr have scalar-relativistic core potentials, and lighter ones no relativity.", "search": "The learned potential OrbMol-v2 searched each molecule's shapes, conformers and spins. It sought the path from random guesses with the bonds half made, and by drawing the free molecules together, and followed each saddle down on both sides. Isomers of one complex are taken to interconvert freely.", "structures": "The lowest few forms of each molecule and the lowest path's saddles were relaxed in ωB97X-D3(BJ), in def2-TZVP with def2-SVP on C and H. So were that path's intermediates, and the reactants' complex and the deepest one where the potential binds them by over 34 kJ/mol, in one whole spin. That functional also gave the harmonic vibrations (by finite differences), the dipoles, the Mayer bond orders and the Hirshfeld charges, whose free atoms are spherical, spin-restricted Hartree–Fock ones.", "energies": "Single points on those structures in def2-TZVPD, with no counterpoise correction. ωB97M-V is the main method, and each molecule has the spin that is lowest in it. Open shells are unrestricted, and so is a singlet saddle, pair's complex or molecule with a partly filled d shell, where ωB97X-D3(BJ) finds that lower. Those states were tested for stability only in that functional, from which the others start. The d⁰ molecules of Cr, Ru and Os were tested too, unless a doubt says otherwise, but are taken as open shells only where all four functionals prefer that by 8 kJ/mol or more, since exact exchange favours it. Other singlet molecules are restricted and untested. r²SCAN has no exact exchange, and usually puts barriers too low. Spin–orbit coupling is left out, but for the levels of free O, OH and halogen atoms, which are from separate first-order PBE0 runs in our DFT code.", "CCSD(T)": "On restricted Hartree–Fock orbitals with a frozen core, in def2-TZVPP, plus MP2's change on going to def2-QZVPP. It isn't extrapolated to a complete basis. Transition metals' outer s and p shells, and the d shells of Ga to Br and In to I, are correlated in these valence bases with no counterpoise correction, which overbinds their saddles and complexes (by up to 26 kJ/mol, or 39%, in a few tests in MP2).", "thermal_terms": "Ideal gases at 1 bar, of rigid rotors with unscaled harmonic vibrations, each in one conformer. The entropy of modes under about 100 cm⁻¹ is damped by Grimme's formula. All the methods share these terms.", "rates": "Transition-state theory from the free reactants over each saddle, with Eckart's tunnelling. That is in series with their meeting, as hard spheres 5 Å across, and with the products' parting, by detailed balance with such a meeting (or for a single product, with its falling apart at kT/h). They're forward rates, in the limit of high pressure, with any complex in a steady state. An error of 10 kJ/mol changes one eightfold at 300 °C. The shared entropies' error can be tenfold too, and isn't in the spread."}, "known_errors": ["Against measurements on small molecules, ωB97M-V missed three of our five marks. Its reaction enthalpies are off by 7 kJ/mol on average (8%) in 27 cases with no transition metal, which passed, and by 20 (24%) in 14 with one, which missed. Its 16 rates of abstraction are off threefold on average, which passed. Its 12 other rates are off twentyfold, and their changes between like cases by 106%, which missed. The worst are its only two of transition metals: Ti(NMe2)4 with NH3 is ten million times too slow, for no known reason, and Fe(CO)4 with H2, which changes spin, 20,000 times too fast. Its 20 activation energies are off by 7 kJ/mol (42%), which missed. In that order CCSD(T), which lacks that Ti case, is off by 6%, 16%, elevenfold, eightfold and 21%. Four more cases have no calculated rate. Nearly all the rates are of silanes and germanes, and none is of Mo, W, Ru, Rh or Ir, nor of an exchange between centres, a silylation, an addition to an oxo or a transfer of O.", "In 47 random cases with a rate, most of them small, a separate search from other random starts gave one over ten times higher in 1 (2%), by 300,000 times, and over ten times lower in 2.", "DFT refines only the potential's lowest saddle for a stage, unless that fails. "], "molecules": {"MoOCl2F2": {"spin": "singlet", "reacting_bonds": ["Mo–Cl 2.26 Å, order 1.05"], "charges_e": ["Mo +0.96"], "dipole_D": 0.1, "symmetry_number": 2}, "HF": {"spin": "singlet", "reacting_bonds": ["H–F 0.93 Å, order 0.97"], "dipole_D": 1.9, "symmetry_number": 1}, "MoOClF3": {"spin": "singlet", "reacting_bonds": ["Mo–F 1.84 Å, order 0.91"], "charges_e": ["Mo +1.05"], "dipole_D": 0.51, "symmetry_number": 1}, "HCl": {"spin": "singlet", "reacting_bonds": ["H–Cl 1.28 Å, order 0.99"], "dipole_D": 1.26, "symmetry_number": 1}}, "reaction_enthalpy_at_298_K_kJ_mol": {"ωB97M-V": -20.5, "PW6B95-D3(BJ)": -12.0, "PBE0-D3(BJ)": -10.9, "r²SCAN-D4": -19.9, "CCSD(T)": -10.8, "range": "9.7 kJ/mol, 65% of their mean size", "signs": "agree"}, "of_which_zero_point_kJ_mol": -3.8, "reaction_entropy_at_298_K_J_mol_K": 8.0, "ωB97M-V_reaction_free_energy_at_1_bar_kJ_mol": {"100 °C": -23.5, "200 °C": -24.3, "300 °C": -25.1, "400 °C": -25.9}, "paths": [{"whole_spin": "singlet", "tries": 192, "path": "The lowest found. A lower one may exist.", "stages": [{"saddle_between": "the reactants' complex and the products' complex, by descents in DFT", "imaginary_mode_cm-1": "468i", "enthalpy_over_the_free_reactants_at_298_K_kJ_mol": {"ωB97M-V": 19.3, "PW6B95-D3(BJ)": 27.5, "PBE0-D3(BJ)": 23.1, "r²SCAN-D4": 8.6, "CCSD(T)": 23.5, "range": "18.9 kJ/mol, 93% of their mean size", "signs": "agree"}, "of_which_zero_point_kJ_mol": -1.8, "entropy_at_298_K_J_mol_K": -147.1, "parting": ["Mo–Cl 2.63 Å, order 0.60", "H–F 1.14 Å, order 0.47"], "forming": ["Mo–F 2.11 Å, order 0.42", "H–Cl 1.58 Å, order 0.46"], "charge_on_the_first_reactants_atoms_e": 0.04, "structure_Å": "Mo 0.00 0.00 0.00; Cl 0.69 1.18 -2.25; Cl -0.49 1.85 1.11; F -1.58 -0.09 -0.91; F 1.81 0.12 0.24; O -0.28 -1.21 1.06; F 0.60 -1.32 -1.53; H 0.76 -0.40 -2.17"}], "lowest_complexes_found": [{"what": "the reactants' complex", "enthalpy_over_the_free_reactants_at_298_K_kJ_mol": {"ωB97M-V": -30.3, "PW6B95-D3(BJ)": -26.4, "PBE0-D3(BJ)": -24.1, "r²SCAN-D4": -31.1, "range": "7.0 kJ/mol, 25% of their mean size", "signs": "agree"}, "entropy_at_298_K_J_mol_K": -121.2, "parting": ["Mo–Cl 2.32 Å, order 0.97", "H–F 0.94 Å, order 0.91"], "forming": ["Mo–F 2.55 Å, order 0.20", "H–Cl 2.47 Å, order 0.04"], "charge_on_the_first_reactants_atoms_e": -0.09}]}], "rates": {"°C": [100, 200, 300, 400], "log10_rate_constant_cm3_per_molecule_and_s": {"ωB97M-V": [-16.7, -16.0, -15.5, -15.1], "PW6B95-D3(BJ)": [-17.9, -16.9, -16.2, -15.8], "PBE0-D3(BJ)": [-17.3, -16.4, -15.9, -15.4], "r²SCAN-D4": [-15.2, -14.8, -14.5, -14.3], "CCSD(T)": [-17.3, -16.5, -15.9, -15.4], "range": [2.7, 2.1, 1.7, 1.5]}, "ωB97M-V_log10_chance_per_collision": [-7.4, -6.8, -6.3, -6.0], "ωB97M-V_limited_at_300_°C_by": "a saddle", "ωB97M-V_tunnelling_factor_at_the_highest_saddle": [1.2, 1.1, 1.1, 1.0]}, "run_times": ["search over shapes, conformers and spins, with the learned potential OrbMol-v2, 4 runs (2 to 6 atoms): 10 to 21 s each on 4 vCPUs (AMD EPYC, Intel Xeon).", "ωB97X-D3(BJ) relaxations and vibrations, and single points in four functionals, in PySCF, 2 runs (6 atoms): 208 to 485 s each on 8 vCPUs (AMD EPYC).", "ωB97X-D3(BJ) relaxations and vibrations, and single points in four functionals, in PySCF, 2 runs (2 atoms): 8 to 10 s each on 4 vCPUs (AMD EPYC).", "search for a reaction's path, with the learned potential OrbMol-v2, 2 runs (8 atoms): 124 to 278 s each on 16 vCPUs (AMD EPYC).", "ωB97X-D3(BJ) saddle search and vibrations, and single points in four functionals, in PySCF (8 atoms): 1,228 s on 8 vCPUs (AMD EPYC).", "ωB97X-D3(BJ) relaxation of a complex, its vibrations, and single points in four functionals, in PySCF (8 atoms): 409 s on 8 vCPUs (AMD EPYC).", "CCSD(T) in a triple-zeta basis, and MP2 in that and a quadruple-zeta one, in PySCF (8 atoms): 1,490 s on 16 vCPUs (Intel Xeon).", "CCSD(T) in a triple-zeta basis, and MP2 in that and a quadruple-zeta one, in PySCF, 2 runs (6 atoms): 659 to 752 s each on 8 vCPUs (AMD EPYC).", "CCSD(T) in a triple-zeta basis, and MP2 in that and a quadruple-zeta one, in PySCF, 2 runs (2 atoms): 4 s each on 4 vCPUs (AMD EPYC)."]}